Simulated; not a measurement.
{"formula": "CaCm2S4", "space_group": "I-42d", "property": "magnetic ordering temperature, exchange couplings and magnons", "method": {"name": "r²SCAN fit to collinear orders' energies, with a classical Monte Carlo", "program": "The DFT code and UppASD 6.0.2", "known_error": "Our tests had too few crystals with such spins to give its error."}, "notes": ["The couplings are from the energies of collinear orders, with the relaxed crystal held. 14 runs were made, in cells of up to 28 atoms. The k-meshes have 18 to 27 points.", "The Curie–Weiss temperature is much rougher than an ordering temperature, and can have the wrong sign where couplings compete.", "With the same couplings, quantum spins S would have mean-field and Curie–Weiss temperatures (S + 1)/S times as large as these classical ones.", "The remaining notes are on the crystal's structure and ground state.", "Nearly all the compounds of Cm from which the hull is built are copies of like elements' compounds, so a missing competing phase is likelier than usual.", "The gap in r²SCAN is typically 20 to 30% too narrow, by our tests.", "r²SCAN can choose the wrong magnetic order, or give one to a crystal that really has none."], "structure": {"cell": {"a": 8.488, "c": 8.522}, "sites": [["Ca", "4a", 0, 0, 0], ["Cm", "8d", 0.3706, 0.25, 0.125], ["S", "16e", 0.0718, 0.1798, 0.3078]], "relaxed_in": "r²SCAN", "starting_structure": "a guess, made by putting other elements into another crystal's structure, with its cell estimated from like compounds, by learned potentials and a fit to DFT's volumes"}, "values": {"neel_temperature_K": null}, "ground_state": {"method": "r²SCAN", "program": "dft", "energy_above_hull_meV_per_atom": 18, "magnetic_order": "antiferromagnetic"}, "notes_on_the_results": {"notes": ["Because of the f moments of Cm, none of the figures below is given as a value.", "They are fitted to E = −Σ J e·e over pairs of unit vectors, so a positive J favours parallel spins. There are 7 couplings, out to 7.4 Å, which take in those of longer bonds. Of the couplings, 3 are too small to tell from none, and taken as none. The fit misses the energies by 0.06 meV per spin, where those energies span 12 meV per spin. The spins are Cm 7.0 μB, by the orders' net moments. Spin–orbit coupling is left out, and the functional describes the f moments of Cm badly, so what follows may be far from the truth.", "The chief couplings in meV, each with the first atom's number of such neighbours and how their spins lie: Cm–Cm −2.71 (4 at 3.99 Å, opposed), −0.33 (4 at 5.77 Å, opposed), +0.06 (4 at 7.23 Å, opposed), −0.10 (4 at 7.36 Å, parallel).", "All of one atom's couplings add up to: Cm +11.6 meV. In such a sum each counts as positive where it favours this order. In the model, parallel spins lie 12 meV per spin above this order, with the structure held.", "In the model this order is stable against every small turn, so no spiral, canting or other order lies lower.", "In a classical Monte Carlo (UppASD) it orders at 29 K, against 45 K in mean field. The Curie–Weiss temperature is −48 K for these classical spins.", "Magnons, by UppASD's linear spin-wave theory without anisotropy: their band is 3.4 meV wide, and long waves travel at 1.2 km/s in the fastest direction and 0.94 in the slowest."]}, "run_times": {"this_property": ["r²SCAN single point, 5 runs (spin-polarised): from 52 s (14 atoms, 3×3×3 k-mesh) to 4.5 min (28 atoms, 18 k-points) on 4 vCPUs (Intel Xeon), summing to 12 min.", "r²SCAN single point, 9 runs (28 atoms, spin-polarised): from 22 s (3×3×3 k-mesh) to 2.1 min (18 k-points) on 16 vCPUs (Intel Xeon), summing to 8.4 min.", "UppASD, classical Heisenberg Monte Carlo temperature scan with the model's ground state and spin waves (4 spins and 32 couplings per cell, supercells of some thousands of spins): 22 s on 16 vCPUs (Intel Xeon).", "Together these used 3.1 vCPU-hours."]}}